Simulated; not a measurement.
{"material": "Cmcm TiSi₂(001) on P-4m2 Si₃Ge(210) [diamond structure (310)]", "family": "metals on semiconductors and insulators", "design": {"substrate": "Si3Ge", "film": "TiSi2 Cmcm", "fit": 1}, "method": "One abrupt interface between two stoichiometric slabs in vacuum, at 0 K, with the film strained to the substrate. Indices are on the axes of each space group's standard setting. Each crystal was relaxed beforehand in r²SCAN+rVV10 in VASP. The learned potential PET-MAD ranked its faces and endings, and with D3 chose the arrangement, and but for magnetic metals and some other magnets set the film's thinning and inner displacements and each slab's far face, which DFT holds as they are. r²SCAN+rVV10 in our DFT code (PAW, 480 eV, dipole correction) relaxed up to 6 Å on each side of the interface, and the same atoms of each slab alone, for up to three pairs of endings. The values are those of the pair with the highest work of separation less the cost of its two cuts, which is the potential's less what the bare slabs gain in DFT. Band edges are those of the unstrained bulk crystals in HSE06, plus any spin–orbit shift from r²SCAN in VASP, lined up by the atoms' potentials in each slab's middle, and followed to the interface along any field there.", "check_against_measurements": {"summary": "The barriers were compared with published measurements on 249 pairs, whatever face was measured and with a pair's two barriers related by its measured gap, and were 0.45 eV off for electrons and 0.53 for holes (root mean square), with the largest misses on wide gaps. Their differences between two substrates under one metal beat predicting none, though for electrons only narrowly without the gaps of over 5 eV, but those between two metals on one substrate didn't: they were 0.44 eV off against 0.38, though 70% of those measured at 0.2 eV or more had the right sign. The works were compared with those of 62 pairs, mostly from liquid drops on ceramics or glass and then raised by 28% (the median by which the solid metals' calculated surface energies exceed their liquids' measured surface tensions), and were 0.76 J/m² too high on average, most of all on nitrides, SiC and diamond, and their differences were worse than predicting none (1.04 against 0.54 J/m²). The dipole is unchecked. Where two metals' barriers were calculated to differ by 0.65 eV or more, the measured difference was typically a third of that, so a ranking of metals is the calculation's, and may not hold in real contacts. The 25 electron barriers that were calculated at 0.6 eV or less, with 1.5 eV or more for holes, were 0.5 eV too low on average. About a fifth of the library was added after this comparison: most of its magnets, ordered alloys and semimetals, every crystal of over 24 atoms, and those with Pr, Nd or a noble gas. Eleven electron barriers with those metals, seven of them Cr's, were then 0.77 eV off, or 0.43 without Cr on BN, which was 2.2 eV too low. Three more were stopped unfinished.", "properties": {"electron barrier": {"bar": "missed, with an error in a change of substrate of 0.63 eV, against a bar of 0.40 and 1.31 for predicting no change", "least_change_taken_as_resolved": "0.65 eV"}, "hole barrier": {"bar": "missed, with an error in a change of substrate of 0.80 eV, against a bar of 0.40 and 1.71 for predicting no change", "least_change_taken_as_resolved": "0.8 eV"}}, "failed": {"a barrier's change between two metals on one substrate": "an error of 0.44 eV, against a bar of 0.40 and 0.38 for predicting no change", "work of separation": "an error in a change of 1.04 J/m², against a bar of 0.45 and 0.54 for predicting no change"}}, "known_limit": "Against measurements of liquid metals on crystals with a gap, this method's works of separation did worse than predicting no change. They are those of ideal, clean faces, and can be many times the measured ones, above all on diamond, SiC and nitrides.", "warnings": ["Under this face, Si₃Ge's ordered cell has planes with unlike shares of Si and Ge, where a random alloy's are alike. So its bare levels and the values belong to this ordering and ending, and needn't be the alloy's.", "Si₃Ge is a small ordered cell, which stands for a crystal whose mixed atoms are usually disordered. Its gap and band edges may differ from a random one's by a few tenths of an eV.", "Nothing tests how far the two crystals would react in time, or whether this interface could be grown. Other faces, endings or oxygen contents can give very different values."], "caution": "Some of these results are doubtful; see the notes after them.", "substrate": {"formula": "Si3Ge", "space_group": "P-4m2", "lattice_lengths_A": [3.868, 3.868, 5.496], "face": "(210)", "cells_in_the_ending": 1, "outer_planes_before_relaxing": "Si, SiGe at 0.9 Å, Si₂ at 1.7 Å, SiGe at 2.6 Å (the cut goes through a plane of Si₂, and leaves it partly filled, with Si)", "on_the_relaxed_bare_face": "each element's outermost atom lies at a depth of 0.0 Å for Si and 1.1 Å for Ge", "hse06_gap_eV": 0.82, "r2scan_rvv10_gap_without_spin_orbit_coupling_eV": 0.47, "spin_orbit_coupling_included": true, "bare_ionisation_energy_eV": 5.1, "bare_electron_affinity_eV": 4.27}, "film": {"formula": "TiSi2", "space_group": "Cmcm", "lattice_lengths_A": [3.522, 13.501, 3.563], "face": "(001)", "cells_in_the_ending": 1, "outer_planes_before_relaxing": "TiSi₂, TiSi₂ at 1.8 Å", "on_the_relaxed_bare_face": "each element's outermost atom lies at a depth of 0.0 Å for Si and 0.2 Å for Ti", "note": "The lattice lengths are the unstrained crystal's, and the bare levels the strained film's.", "bare_work_function_eV": 4.58}, "fit": "4 cells of TiSi₂(001) on 2 of Si₃Ge(210), with [310] along [1-20], in 95.1 Å² and 200 atoms; the film is strained by +1.0% and −1.1% in the plane and +0.3% along its normal", "values": {"electron_barrier_eV": 0.34, "hole_barrier_eV": 0.48, "work_of_separation_J_per_m2": 1.85, "shortest_distance_across_A": 2.3, "interface_dipole_eV": -0.04}, "standard_errors": {}, "definitions": {"electron_barrier_eV": "The substrate's conduction edge less the Fermi level.", "hole_barrier_eV": "The Fermi level less the substrate's valence edge.", "work_of_separation_J_per_m2": "The energy to part the interface into two relaxed slabs, with the film still strained.", "shortest_distance_across_A": "The shortest distance between an atom of the substrate and one of the film.", "interface_dipole_eV": "How far joining raises the film's levels against the substrate's, from where a common vacuum level puts them."}, "search": ["the learned potential PET-MAD, with D3's dispersion, relaxed 32 placings, and has a work of separation of 2.27 J/m² for this one", "Si₃Ge ends, before relaxing and in one cell of its face, in Si, SiGe at 0.9 Å, Si₂ at 1.7 Å, SiGe at 2.6 Å (the cut goes through a plane of Si₂, and leaves it partly filled, with Si)", "TiSi₂ ends, before relaxing and in one cell of its face, in TiSi₂, TiSi₂ at 1.8 Å", "Si₃Ge's indices are on its ordered cell's axes, and its (210) is the (310) face of its parent diamond structure", "the far face of Si₃Ge, away from the interface, is capped with hydrogen, which the count of atoms includes"], "other_endings": [], "bonding": "shortest distance across 2.30 Å (Si–Si, the film's atom first); contacts within 1.17 times their covalent radii and 0.7 Å of both atoms' shortest: Si–Si 8.4 per nm² at 2.30–2.50 Å, Si–Ge 2.1 per nm² at 2.37–2.55 Å, Ti–Ge 1.1 per nm² at 2.60 Å, Ti–Si 7.4 per nm² at 2.63–3.01 Å", "structure": {"cell_A": [[0.0, 8.649, 0.0], [-10.992, 0.0, 0.0], [0.0, 0.0, 50.4]], "symbols": "Si Ge Si Si Si Ge Si Si Si Ge Si Si Si Ge Si Si Si Ge Si Si Si Ge Si Si Si Ge Si Si Si Ge Si Si Si Ge Si Si Si Ge Si Si Si Ge Si Si Si Ge Si Si Si Ge Si Si H H H H H H Si Ge Si Si Si Ge Si Si Si Ge Si Si Si Ge Si Si Si Ge Si Si Si Ge Si Si Si Ge Si Si Si Ge Si Si Si Ge Si Si Si Ge Si Si Si Ge Si Si Si Ge Si Si Si Ge Si Si H H H H H H Ti Si Si Ti Si Si Ti Si Si Ti Si Si Ti Si Si Ti Si Si Ti Si Si Ti Si Si Ti Si Si Ti Si Si Ti Si Si Ti Si Si Ti Si Si Ti Si Si Ti Si Si Ti Si Si Ti Si Si Ti Si Si Ti Si Si Ti Si Si Ti Si Si Ti Si Si Ti Si Si Ti Si Si Ti Si Si Ti Si Si Ti Si Si Ti Si Si", "substrate_atoms": 116, "positions_from_the_learned_potential_A": [[-2.5, 4.6, 8.58], [-5.39, 1.83, 9.44], [-4.1, 6.06, 9.48], [-2.81, 7.75, 10.41], [-1.4, 3.45, 10.31], [-5.5, 5.16, 11.19], [-4.1, 0.88, 11.2], [-2.75, 2.6, 12.05], [-1.4, 6.9, 12.07], [-5.51, 0.0, 12.92], [-4.08, 4.33, 12.92], [-2.74, 6.05, 13.8], [-1.41, 1.73, 13.79], [-5.5, 3.46, 14.65], [-4.09, 7.78, 14.65], [-2.75, 0.86, 15.52], [-1.4, 5.19, 15.52], [-5.5, 6.92, 16.38], [-4.09, 2.59, 16.38], [-2.75, 4.32, 17.25], [-1.4, 0.0, 17.25], [-5.5, 1.73, 18.11], [-4.09, 6.05, 18.11], [-2.75, 7.78, 18.98], [-1.4, 3.46, 18.98], [-5.5, 5.19, 19.84], [-4.09, 0.86, 19.84], [-2.75, 2.59, 20.71], [-1.4, 6.92, 20.71], [-5.5, 0.0, 21.57], [-4.09, 4.32, 21.57], [-2.75, 6.05, 22.44], [-1.4, 1.73, 22.44], [-5.5, 3.46, 23.3], [-4.09, 7.78, 23.3], [-2.75, 0.86, 24.17], [-1.4, 5.19, 24.17], [-5.5, 6.92, 25.03], [-4.09, 2.59, 25.03], [-2.74, 4.33, 25.91], [-1.41, 8.63, 25.9], [-5.59, 1.73, 26.68], [-4.09, 6.03, 26.81], [-2.69, 7.71, 27.65], [-1.37, 3.51, 27.66], [-5.45, 5.13, 28.61], [-4.11, 0.81, 28.26], [-2.8, 2.47, 29.18], [-1.55, 7.11, 29.69], [-5.55, 8.57, 29.89], [-4.16, 3.95, 30.4], [-1.71, 0.87, 30.43], [-1.47, 5.46, 7.94], [-3.02, 3.71, 7.51], [-6.07, 0.76, 8.59], [-4.45, 2.55, 8.48], [-4.95, 6.64, 8.4], [-1.96, 8.23, 9.28], [-8.0, 4.6, 8.58], [-10.89, 1.83, 9.44], [-9.6, 6.06, 9.48], [-8.3, 7.75, 10.41], [-6.9, 3.45, 10.31], [-0.0, 5.16, 11.19], [-9.6, 0.88, 11.2], [-8.24, 2.6, 12.05], [-6.89, 6.9, 12.07], [-0.01, 0.0, 12.92], [-9.58, 4.33, 12.92], [-8.24, 6.05, 13.8], [-6.91, 1.73, 13.79], [0.0, 3.46, 14.65], [-9.59, 7.78, 14.65], [-8.24, 0.86, 15.52], [-6.9, 5.19, 15.52], [0.0, 6.92, 16.38], [-9.59, 2.59, 16.38], [-8.24, 4.32, 17.25], [-6.9, 0.0, 17.25], [0.0, 1.73, 18.11], [-9.59, 6.05, 18.11], [-8.24, 7.78, 18.98], [-6.9, 3.46, 18.98], [0.0, 5.19, 19.84], [-9.59, 0.86, 19.84], [-8.24, 2.59, 20.71], [-6.9, 6.92, 20.71], [0.0, 0.0, 21.57], [-9.59, 4.32, 21.57], [-8.24, 6.05, 22.44], [-6.9, 1.73, 22.44], [0.0, 3.46, 23.3], [-9.59, 7.78, 23.3], [-8.24, 0.86, 24.17], [-6.9, 5.19, 24.17], [0.0, 6.92, 25.03], [-9.59, 2.59, 25.03], [-8.28, 4.38, 25.9], [-6.92, 8.61, 25.87], [-0.01, 1.73, 26.76], [-9.66, 6.08, 26.83], [-8.21, 7.74, 27.61], [-6.9, 3.53, 27.59], [-0.1, 5.34, 28.67], [-9.45, 0.93, 28.38], [-8.37, 2.84, 29.24], [-7.02, 6.77, 29.43], [-10.51, 8.54, 30.18], [-9.55, 4.65, 30.4], [-6.99, 1.63, 30.62], [-6.97, 5.46, 7.94], [-8.51, 3.71, 7.51], [-0.57, 0.76, 8.59], [-9.94, 2.55, 8.48], [-10.45, 6.64, 8.4], [-7.45, 8.23, 9.28], [-8.21, 3.36, 42.68], [-5.3, 8.17, 42.89], [-5.61, 2.86, 42.74], [-4.4, 1.26, 41.0], [-7.21, 4.93, 40.97], [-7.0, 1.78, 41.03], [-8.2, 3.35, 39.19], [-5.42, 8.37, 39.21], [-5.61, 2.85, 39.21], [-4.41, 1.27, 37.45], [-7.2, 4.93, 37.45], [-7.0, 1.77, 37.45], [-8.19, 3.37, 35.71], [-5.41, 8.32, 35.66], [-5.62, 2.86, 35.68], [-4.42, 1.26, 33.97], [-7.26, 4.99, 33.83], [-7.0, 1.77, 33.92], [-8.18, 3.34, 32.18], [-5.26, 8.24, 32.19], [-5.54, 2.84, 32.09], [-5.46, 5.53, 42.68], [-2.55, 1.69, 42.89], [-2.86, 5.02, 42.74], [-1.65, 3.42, 41.0], [-4.46, 7.09, 40.97], [-4.25, 3.94, 41.03], [-5.45, 5.51, 39.19], [-2.67, 1.88, 39.21], [-2.86, 5.01, 39.21], [-1.66, 3.43, 37.45], [-4.45, 7.09, 37.45], [-4.25, 3.94, 37.45], [-5.47, 5.5, 35.69], [-2.68, 1.88, 35.71], [-2.87, 5.01, 35.69], [-1.66, 3.46, 33.97], [-4.37, 6.99, 33.95], [-4.23, 3.97, 33.91], [-5.43, 5.49, 32.2], [-2.68, 1.86, 32.24], [-2.8, 5.0, 32.1], [-2.72, 7.69, 42.68], [-10.8, 3.85, 42.89], [-0.11, 7.18, 42.74], [-9.9, 5.58, 41.0], [-1.71, 0.61, 40.97], [-1.5, 6.11, 41.03], [-2.7, 7.67, 39.19], [-10.92, 4.04, 39.21], [-0.11, 7.17, 39.21], [-9.9, 5.6, 37.45], [-1.71, 0.61, 37.45], [-1.5, 6.1, 37.45], [-2.7, 7.66, 35.73], [-10.9, 4.06, 35.7], [-0.12, 7.16, 35.69], [-9.9, 5.6, 33.88], [-1.73, 0.56, 34.0], [-1.5, 6.11, 33.93], [-2.66, 7.68, 32.18], [-10.97, 3.85, 32.06], [-0.11, 7.17, 32.21], [-10.96, 1.2, 42.68], [-8.05, 6.01, 42.89], [-8.36, 0.7, 42.74], [-7.15, 7.74, 41.0], [-9.96, 2.77, 40.97], [-9.75, 8.27, 41.03], [-10.94, 1.19, 39.19], [-8.17, 6.21, 39.21], [-8.36, 0.68, 39.21], [-7.16, 7.76, 37.45], [-9.95, 2.77, 37.45], [-9.75, 8.26, 37.45], [-10.94, 1.19, 35.7], [-8.15, 6.18, 35.66], [-8.34, 0.69, 35.68], [-7.16, 7.73, 33.88], [-9.92, 2.82, 33.93], [-9.76, 8.24, 33.94], [-0.0, 1.23, 32.37], [-7.95, 6.13, 31.59], [-8.41, 0.67, 32.21]], "relaxed_positions_A": [[-2.5, 4.6, 8.58], [-5.39, 1.83, 9.44], [-4.1, 6.06, 9.48], [-2.81, 7.75, 10.41], [-1.4, 3.45, 10.31], [-5.5, 5.16, 11.19], [-4.1, 0.88, 11.2], [-2.75, 2.6, 12.05], [-1.4, 6.9, 12.07], [-5.51, 0.0, 12.92], [-4.08, 4.33, 12.92], [-2.74, 6.05, 13.8], [-1.41, 1.73, 13.79], [-5.5, 3.46, 14.65], [-4.09, 7.78, 14.65], [-2.75, 0.86, 15.52], [-1.4, 5.19, 15.52], [-5.5, 6.92, 16.38], [-4.09, 2.59, 16.38], [-2.75, 4.32, 17.25], [-1.4, 0.0, 17.25], [-5.5, 1.73, 18.11], [-4.09, 6.05, 18.11], [-2.75, 7.78, 18.98], [-1.4, 3.46, 18.98], [-5.5, 5.19, 19.84], [-4.09, 0.86, 19.84], [-2.75, 2.59, 20.71], [-1.4, 6.92, 20.71], [-5.5, 0.0, 21.57], [-4.09, 4.32, 21.57], [-2.75, 6.05, 22.44], [-1.4, 1.73, 22.44], [-5.5, 3.46, 23.3], [-4.09, 7.78, 23.3], [-2.75, 0.86, 24.17], [-1.4, 5.19, 24.17], [-5.5, 6.92, 25.03], [-4.09, 2.59, 25.03], [-2.75, 4.33, 25.91], [-1.41, 8.63, 25.89], [-5.59, 1.74, 26.69], [-4.1, 6.03, 26.82], [-2.69, 7.71, 27.64], [-1.35, 3.5, 27.63], [-5.44, 5.15, 28.66], [-4.09, 0.82, 28.25], [-2.77, 2.48, 29.17], [-1.55, 7.11, 29.69], [-5.51, 8.53, 29.88], [-4.14, 3.92, 30.41], [-1.75, 0.83, 30.44], [-1.47, 5.46, 7.94], [-3.02, 3.71, 7.51], [-6.07, 0.76, 8.59], [-4.45, 2.55, 8.48], [-4.95, 6.64, 8.4], [-1.96, 8.23, 9.28], [-8.0, 4.6, 8.58], [-10.89, 1.83, 9.44], [-9.6, 6.06, 9.48], [-8.3, 7.75, 10.41], [-6.9, 3.45, 10.31], [-0.0, 5.16, 11.19], [-9.6, 0.88, 11.2], [-8.24, 2.6, 12.05], [-6.89, 6.9, 12.07], [-0.01, 0.0, 12.92], [-9.58, 4.33, 12.92], [-8.24, 6.05, 13.8], [-6.91, 1.73, 13.79], [0.0, 3.46, 14.65], [-9.59, 7.78, 14.65], [-8.24, 0.86, 15.52], [-6.9, 5.19, 15.52], [0.0, 6.92, 16.38], [-9.59, 2.59, 16.38], [-8.24, 4.32, 17.25], [-6.9, 0.0, 17.25], [0.0, 1.73, 18.11], [-9.59, 6.05, 18.11], [-8.24, 7.78, 18.98], [-6.9, 3.46, 18.98], [0.0, 5.19, 19.84], [-9.59, 0.86, 19.84], [-8.24, 2.59, 20.71], [-6.9, 6.92, 20.71], [0.0, 0.0, 21.57], [-9.59, 4.32, 21.57], [-8.24, 6.05, 22.44], [-6.9, 1.73, 22.44], [0.0, 3.46, 23.3], [-9.59, 7.78, 23.3], [-8.24, 0.86, 24.17], [-6.9, 5.19, 24.17], [0.0, 6.92, 25.03], [-9.59, 2.59, 25.03], [-8.27, 4.37, 25.91], [-6.91, 8.62, 25.86], [-0.01, 1.72, 26.75], [-9.66, 6.08, 26.82], [-8.2, 7.75, 27.6], [-6.87, 3.54, 27.61], [-0.13, 5.34, 28.65], [-9.44, 0.93, 28.36], [-8.33, 2.8, 29.25], [-7.04, 6.79, 29.45], [-10.53, 8.56, 30.17], [-9.55, 4.59, 30.35], [-6.94, 1.6, 30.64], [-6.97, 5.46, 7.94], [-8.51, 3.71, 7.51], [-0.57, 0.76, 8.59], [-9.94, 2.55, 8.48], [-10.45, 6.64, 8.4], [-7.45, 8.23, 9.28], [-8.22, 3.38, 42.76], [-5.31, 8.19, 42.97], [-5.62, 2.87, 42.82], [-4.41, 1.27, 41.09], [-7.22, 4.95, 41.05], [-7.01, 1.8, 41.11], [-8.2, 3.37, 39.27], [-5.43, 8.39, 39.3], [-5.62, 2.86, 39.29], [-4.42, 1.29, 37.53], [-7.21, 4.95, 37.53], [-7.01, 1.79, 37.53], [-8.2, 3.39, 35.77], [-5.42, 8.34, 35.73], [-5.62, 2.88, 35.73], [-4.42, 1.27, 34.02], [-7.27, 5.01, 33.88], [-7.02, 1.79, 33.97], [-8.16, 3.35, 32.2], [-5.32, 8.3, 32.24], [-5.55, 2.86, 32.13], [-5.47, 5.54, 42.76], [-2.56, 1.7, 42.97], [-2.87, 5.04, 42.82], [-1.66, 3.43, 41.09], [-4.47, 7.11, 41.05], [-4.26, 3.96, 41.11], [-5.46, 5.53, 39.27], [-2.68, 1.9, 39.3], [-2.87, 5.03, 39.29], [-1.67, 3.45, 37.53], [-4.46, 7.11, 37.53], [-4.26, 3.95, 37.53], [-5.48, 5.53, 35.75], [-2.67, 1.89, 35.77], [-2.87, 5.02, 35.74], [-1.67, 3.46, 33.98], [-4.4, 7.04, 33.97], [-4.24, 3.99, 33.95], [-5.45, 5.53, 32.26], [-2.72, 1.87, 32.24], [-2.82, 5.04, 32.1], [-2.73, 7.71, 42.76], [-10.8, 3.87, 42.97], [-0.12, 7.2, 42.82], [-9.91, 5.6, 41.09], [-1.72, 0.62, 41.05], [-1.51, 6.12, 41.11], [-2.71, 7.69, 39.27], [-10.93, 4.06, 39.3], [-0.12, 7.19, 39.29], [-9.91, 5.61, 37.53], [-1.72, 0.62, 37.53], [-1.51, 6.12, 37.53], [-2.72, 7.69, 35.77], [-10.9, 4.06, 35.75], [-0.12, 7.18, 35.74], [-9.9, 5.61, 33.94], [-1.76, 0.61, 34.0], [-1.51, 6.12, 33.95], [-2.67, 7.7, 32.18], [-10.94, 3.94, 32.12], [-0.12, 7.17, 32.23], [-10.97, 1.22, 42.76], [-8.06, 6.03, 42.97], [-8.37, 0.71, 42.82], [-7.16, 7.76, 41.09], [-9.97, 2.79, 41.05], [-9.75, 8.28, 41.11], [-10.95, 1.2, 39.27], [-8.18, 6.22, 39.3], [-8.37, 0.7, 39.29], [-7.16, 7.77, 37.53], [-9.96, 2.79, 37.53], [-9.75, 8.28, 37.53], [-10.95, 1.22, 35.74], [-8.15, 6.18, 35.73], [-8.36, 0.7, 35.74], [-7.17, 7.74, 33.93], [-9.92, 2.84, 33.96], [-9.76, 8.26, 33.97], [0.0, 1.21, 32.37], [-7.98, 6.08, 31.61], [-8.41, 0.68, 32.22]], "largest_force_eV_per_A": 0.037}, "notes_on_the_results": {"warnings": ["Si₃Ge's bare levels, and so the dipole, are those of its partly filled plane, and may be far from a real surface's. So may the line-up, where the crystals hardly bond."]}, "run_times": ["structure search with the learned potential PET-MAD and D3 (200 atoms): 466 s on 16 vCPUs (AMD EPYC).", "r²SCAN+rVV10 potentials and edges of a bulk crystal in our DFT code (4 atoms): 4 s on 16 vCPUs (AMD EPYC).", "HSE06 band edges of a bulk crystal in our DFT code (4 atoms): 7 s on 16 vCPUs (AMD EPYC).", "r²SCAN+rVV10 relaxation of a slab in our DFT code, 3 runs (84 to 200 atoms): 92 to 489 s each on 16 vCPUs (Intel Xeon).", "r²SCAN+rVV10 single point of a slab in our DFT code (200 atoms): 305 s on 60 vCPUs (Intel Xeon).", "r²SCAN+rVV10 single point of a slab in our DFT code, 2 runs (84 to 116 atoms): 37 to 130 s each on 16 vCPUs (Intel Xeon)."]}